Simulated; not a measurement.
{"formula": "Hf4VN4", "space_group": "I4/m", "property": "magnetic ordering temperature, exchange couplings and magnons", "method": {"name": "r²SCAN linear response, with a classical Monte Carlo", "program": "The DFT code and UppASD 6.0.2"}, "notes": ["The spins are turned slightly, with all the electrons free to relax, and the energy is mapped on E = −Σ J e·e over pairs of unit vectors, so a positive J favours parallel spins.", "The model leaves out anisotropy, which can hold a collinear order against a small gain.", "The Curie–Weiss temperature is much rougher than an ordering temperature, and can have the wrong sign where couplings compete.", "A coupling's neighbours are the number of such pairs that an atom of its first site has, on average.", "The values leave out spin–orbit coupling.", "The remaining notes are on the crystal's structure and ground state.", "A non-collinear magnetic order, of which none was calculated, may be lower.", "r²SCAN can give a metal moments that are too large, or that the real one lacks, and can choose the wrong order."], "caution": "Some of these results are doubtful; see the notes after them.", "values": {"curie_temperature_K": null, "mean_field_temperature_K": null, "curie_weiss_temperature_K": 561, "model_keeps_the_order": false, "magnon_bandwidth_meV": null, "mean_spins_with_what_they_induce_μB": {"V": 1.23}, "chief_couplings": [{"pair": "V–V", "distance_Å": 4.53, "neighbours": 2, "J_meV": -4.9}, {"pair": "V–V", "distance_Å": 5.43, "neighbours": 8, "J_meV": 13.7}, {"pair": "V–V", "distance_Å": 6.99, "neighbours": 4, "J_meV": 14.9}, {"pair": "V–V", "distance_Å": 8.33, "neighbours": 8, "J_meV": -3.7}, {"pair": "V–V", "distance_Å": 9.06, "neighbours": 2, "J_meV": 0.9}, {"pair": "V–V", "distance_Å": 9.88, "neighbours": 4, "J_meV": 2.8}, {"pair": "V–V", "distance_Å": 10.87, "neighbours": 8, "J_meV": -0.6}]}, "structure": {"cell": {"a": 6.986, "c": 4.528}, "sites": [["Hf", "8h", 0.1977, 0.3941, 0], ["V", "2a", 0, 0, 0], ["N", "8h", 0.0981, 0.7003, 0]], "relaxed_in": "r²SCAN", "starting_structure": "a guess, made by putting other elements into a known structure and scaling its cell"}, "ground_state": {"method": "r²SCAN", "program": "dft", "energy_above_hull_meV_per_atom": 114, "magnetic_order": "ferromagnetic"}, "notes_on_the_results": {"notes": ["In this calculation it is a metal.", "All of one atom's couplings add up to: V +145 meV. The model fades them out between 12 and 24 Å, and each sum is of the faded ones, though the chief couplings are given whole.", "Cooled in UppASD, the model ends in a spiral with a period of about 13 Å, 1.8 meV per spin below this order. That gain is 2.4% of the cooled state's energy. In that state the V–V pairs at 5.43 Å that are parallel in this order have a mean cosine of +0.45, and the V–V pairs at 8.33 Å that are parallel in this order have a mean cosine of −0.60.", "In a classical Monte Carlo (UppASD) the cooled state orders at 388 K, against 574 K in mean field. Since that state isn't the collinear order that was calculated, neither of its temperatures is given as a value. Couplings from small turns may not hold so far from the calculated order, so they suggest only that turning some spins would lower it.", "The response is on a k-mesh of 1,215 points, with a smearing of 0.1 eV.", "A metal's distant couplings converge slowly. In our test on 142 metals of up to 16 atoms, by the force theorem, a k-mesh 1.5 times as fine, with the couplings faded out by 36 Å, changed the mean-field temperature by a median 1%. It changed those stiffnesses and magnon speeds that we would give as values by a median 3%, and one in ten by over 14%, and it reversed the order's stability against small turns in 9 of the metals."]}, "run_times": {"this_property": ["r²SCAN single point (9 atoms, 160 k-points, spin-polarised, light settings): 15 s on 4 vCPUs (Intel Xeon).", "r²SCAN single point with exchange couplings (9 atoms, 1,215 k-points, spin-polarised): 8.9 min on 8 vCPUs (Intel Xeon).", "UppASD, classical Heisenberg Monte Carlo temperature scan with the model's ground state (1 spin and 275 couplings per cell, supercells of some thousands of spins): 7.7 min on 2 vCPUs (AMD EPYC).", "Together these used 88 vCPU-minutes."]}}